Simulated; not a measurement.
{"material": "R32 Ni₃S₂(10-11) on Cm B₄C(010)", "family": "metals on semiconductors and insulators", "design": {"substrate": "B4C", "film": "Ni3S2", "fit": 1}, "method": "One abrupt interface between two stoichiometric slabs in vacuum, at 0 K, with the film strained to the substrate. Indices are on the axes of each space group's standard setting. Each crystal was relaxed beforehand in r²SCAN+rVV10 in VASP. The learned potential PET-MAD ranked its faces and endings, and with D3 chose the arrangement, and but for magnetic metals and some other magnets set the film's thinning and inner displacements and each slab's far face, which DFT holds as they are. r²SCAN+rVV10 in our DFT code (PAW, 480 eV, dipole correction) relaxed up to 6 Å on each side of the interface, and the same atoms of each slab alone, for up to three pairs of endings. The values are those of the pair with the highest work of separation less the cost of its two cuts, which is the potential's less what the bare slabs gain in DFT. That pair's bare substrate is then looked up in a table, made once beforehand, of the slabs that this library's calculations relaxed for the same cut of that face. The lowest in the same cell and on the same k-mesh is taken, unless one on another mesh, or in a smaller cell that tiles this one, is clearly lower. Any with more paired anions is passed over. The table's slab is run as it stands, in this cell and on this k-mesh, and here it's 0.24 J/m² lower than the search's own. So the work of separation, the substrate's bare levels and the dipole are that slab's. The bare film is the search's own, and may not be its lowest. The field that carries the joined cell's band edges to the interface is still fitted with the search's own slab. Band edges are those of the unstrained bulk crystals in HSE06, plus any spin–orbit shift, lined up by the atoms' potentials in each slab's middle, and followed to the interface along any field there.", "check_against_measurements": {"summary": "The barriers were compared with published measurements on 249 pairs, whatever face was measured and with a pair's two barriers related by its measured gap, and were 0.45 eV off for electrons and 0.53 for holes (root mean square), with the largest misses on wide gaps. Their differences between two substrates under one metal beat predicting none, though for electrons only narrowly without the gaps of over 5 eV, but those between two metals on one substrate didn't: they were 0.44 eV off against 0.38, though 70% of those measured at 0.2 eV or more had the right sign. The works were compared with those of 62 pairs, mostly from liquid drops on ceramics or glass and then raised by 28% (the median by which the solid metals' calculated surface energies exceed their liquids' measured surface tensions), and were 0.76 J/m² too high on average, most of all on nitrides, SiC and diamond, and their differences were worse than predicting none (1.04 against 0.54 J/m²). The dipole is unchecked. Where two metals' barriers were calculated to differ by 0.65 eV or more, the measured difference was typically a third of that, so a ranking of metals is the calculation's, and may not hold in real contacts. The 25 electron barriers that were calculated at 0.6 eV or less, with 1.5 eV or more for holes, were 0.5 eV too low on average. About a fifth of the library was added after this comparison: most of its magnets, ordered alloys and semimetals, every crystal of over 24 atoms, and those with Pr, Nd or a noble gas. Eleven electron barriers with those metals, seven of them Cr's, were then 0.77 eV off, or 0.43 without Cr on BN, which was 2.2 eV too low. Three more were stopped unfinished.", "properties": {"electron barrier": {"bar": "missed, with an error in a change of substrate of 0.63 eV, against a bar of 0.40 and 1.31 for predicting no change", "least_change_taken_as_resolved": "0.65 eV"}, "hole barrier": {"bar": "missed, with an error in a change of substrate of 0.80 eV, against a bar of 0.40 and 1.71 for predicting no change", "least_change_taken_as_resolved": "0.8 eV"}}, "failed": {"a barrier's change between two metals on one substrate": "an error of 0.44 eV, against a bar of 0.40 and 0.38 for predicting no change", "work of separation": "an error in a change of 1.04 J/m², against a bar of 0.45 and 0.54 for predicting no change"}}, "known_limit": "Against measurements of liquid metals on crystals with a gap, this method's works of separation did worse than predicting no change. They are those of ideal, clean faces, and can be many times the measured ones, above all on diamond, SiC and nitrides.", "warnings": ["B₄C is a small ordered cell, which stands for a crystal whose mixed atoms are usually disordered. Its gap and band edges may differ from a random one's by a few tenths of an eV.", "Real boron carbide's gap is much narrower than any ordered cell's.", "Nothing tests how far the two crystals would react in time, or whether this interface could be grown. Other faces, endings or oxygen contents can give very different values."], "caution": "Some of these results are doubtful; see the notes after them.", "substrate": {"formula": "B4C", "space_group": "Cm", "lattice_lengths_A": [8.747, 5.592, 5.041], "face": "(010)", "cells_in_the_ending": 1, "outer_planes_before_relaxing": "B₂, B₂ at 0.5 Å, B₄C₃ at 1.4 Å, B₂ at 2.3 Å", "on_the_relaxed_bare_face": "each element's outermost atom lies at a depth of 0.0 Å for B and 1.7 Å for C", "hse06_gap_eV": 3.78, "r2scan_rvv10_gap_without_spin_orbit_coupling_eV": 3.19, "spin_orbit_coupling_included": false, "bare_ionisation_energy_eV": 6.68, "bare_electron_affinity_eV": 2.9}, "film": {"formula": "Ni3S2", "space_group": "R32", "lattice_lengths_A": [5.659, 5.659, 7.032], "face": "(10-11)", "cells_in_the_ending": 1, "outer_planes_before_relaxing": "NiS, Ni at 1.0 Å, NiS at 2.0 Å", "on_the_relaxed_bare_face": "each element's outermost atom lies at a depth of 0.0 Å for S and 0.2 Å for Ni", "note": "The lattice lengths are the unstrained crystal's, and the bare levels the strained film's.", "bare_work_function_eV": 4.74}, "fit": "7 cells of Ni₃S₂(10-11) on 3 of B₄C(010), with [1-321] along [100], in 115.9 Å² and 375 atoms; the film is strained by +5.0% and −2.4% in the plane and −0.9% along its normal", "values": {"electron_barrier_eV": 2.17, "hole_barrier_eV": 1.61, "work_of_separation_J_per_m2": 2.76, "shortest_distance_across_A": 1.86, "interface_dipole_eV": -0.33}, "standard_errors": {}, "definitions": {"electron_barrier_eV": "The substrate's conduction edge less the Fermi level.", "hole_barrier_eV": "The Fermi level less the substrate's valence edge.", "work_of_separation_J_per_m2": "The energy to part the interface into two relaxed slabs, with the film still strained.", "shortest_distance_across_A": "The shortest distance between an atom of the substrate and one of the film.", "interface_dipole_eV": "How far joining raises the film's levels against the substrate's, from where a common vacuum level puts them."}, "search": ["the learned potential PET-MAD, with D3's dispersion, relaxed 32 placings of 2 pairs of endings, and has a work of separation of 3.26 J/m² for this one, against its own bare slabs", "B₄C ends, before relaxing and in one cell of its face, in B₂, B₂ at 0.5 Å, B₄C₃ at 1.4 Å, B₂ at 2.3 Å", "Ni₃S₂ ends, before relaxing and in one cell of its face, in NiS, Ni at 1.0 Å, NiS at 2.0 Å", "Ni₃S₂ is chiral, and the search may have laid it in either hand"], "other_endings": ["with B₄C ending in B, B₂ at 0.5 Å, B at 1.0 Å, B₄C₃ at 1.9 Å (the cut goes through a plane of B₂, and leaves it partly filled, with B), the search's own cells rank 1.39 J/m² behind in the same DFT, and that pair was taken no further"], "bonding": "shortest distance across 1.86 Å (S–B, the film's atom first); contacts within 1.17 times their covalent radii and 0.7 Å of both atoms' shortest: S–B 5.2 per nm² at 1.86–1.95 Å, S–C 0.9 per nm² at 1.88 Å, Ni–B 12.9 per nm² at 1.94–2.34 Å, Ni–C 4.3 per nm² at 2.00–2.12 Å", "structure": {"cell_A": [[-4.211, 7.666, 0.0], [-10.913, -7.666, 0.0], [0.0, 0.0, 40.96]], "symbols": "B B B B B B B B C C C B B B B B B B B B B B B C C C B B B B B B B B B B B B C C C B B B B B B B B B B B B C C C B B B B B B B B B B B B C C C B B B B B B B B B B B B C C C B B B B B B B B B B B B C C C B B B B B B B B B B B B C C C B B B B B B B B B B B B C C C B B B B B B B B B B B B C C C B B B B B B B B B B B B C C C B B B B B B B B B B B B C C C B B B B B B B B B B B B C C C B B B B B B B B B B B B C C C B B B B B B B B B B B B C C C B B B B B B B B B B B B C C C B B B B B B B B B B B B C C C B B B B B B B B B B B B C C C B B B B Ni S Ni S Ni Ni S Ni S Ni Ni S Ni S Ni Ni S Ni S Ni Ni S Ni S Ni Ni S Ni S Ni Ni S Ni S Ni Ni S Ni S Ni Ni S Ni S Ni Ni S Ni S Ni Ni S Ni S Ni Ni S Ni S Ni Ni S Ni S Ni Ni S Ni S Ni Ni S Ni S Ni Ni S Ni S Ni Ni S Ni S Ni Ni S Ni S Ni Ni S Ni S Ni Ni S Ni S Ni Ni S Ni S Ni", "substrate_atoms": 270, "positions_from_the_learned_potential_A": [[-7.08, 4.87, 6.66], [-5.67, 5.7, 6.65], [-5.67, 4.17, 7.18], [-2.86, -1.26, 7.19], [-7.19, 3.76, 7.96], [-4.58, 5.27, 7.97], [-1.31, -0.84, 7.95], [-6.78, 1.48, 7.71], [-3.81, -2.36, 7.99], [-5.77, 0.56, 8.07], [-7.81, 2.39, 8.06], [-2.9, -1.08, 8.9], [-5.62, 4.01, 8.91], [-5.0, 1.02, 9.32], [-8.55, 1.91, 9.33], [-5.61, 5.76, 9.39], [-7.12, 4.85, 9.41], [-8.56, 0.2, 9.87], [-5.0, 2.72, 9.88], [-10.92, -7.66, 10.77], [-7.54, 1.41, 10.77], [-8.51, 2.93, 10.76], [-4.7, -2.35, 10.81], [-5.9, 1.5, 10.78], [-7.83, 4.38, 10.77], [-4.94, 6.26, 10.76], [-5.01, 2.73, 11.67], [-8.55, 0.19, 11.68], [-7.11, 4.85, 12.13], [-5.61, 5.76, 12.14], [-8.55, 1.92, 12.19], [-5.0, 1.02, 12.2], [-5.62, 4.02, 12.65], [-2.91, -1.1, 12.66], [-7.15, 3.83, 13.56], [-4.61, 5.25, 13.56], [-1.37, -0.89, 13.56], [-6.82, 1.49, 13.56], [-3.79, -2.33, 13.56], [-5.73, 0.56, 13.56], [-7.89, 2.44, 13.56], [-2.91, -1.1, 14.46], [-5.62, 4.02, 14.47], [-5.0, 1.02, 14.92], [-8.55, 1.92, 14.94], [-5.61, 5.76, 14.99], [-7.11, 4.85, 15.0], [-8.55, 0.19, 15.45], [-5.01, 2.73, 15.46], [-4.21, 7.66, 16.36], [-7.55, 1.42, 16.36], [-8.51, 2.94, 16.36], [-4.72, -2.35, 16.36], [-5.9, 1.51, 16.36], [-7.84, 4.39, 16.36], [-4.95, 6.27, 16.36], [-5.01, 2.73, 17.26], [-8.55, 0.19, 17.27], [-7.11, 4.85, 17.72], [-5.61, 5.76, 17.73], [-8.55, 1.92, 17.78], [-5.0, 1.02, 17.8], [-5.62, 4.02, 18.25], [-2.91, -1.1, 18.25], [-7.15, 3.84, 19.13], [-4.6, 5.25, 19.17], [-1.36, -0.9, 19.17], [-6.76, 1.48, 19.1], [-3.79, -2.35, 19.16], [-5.71, 0.51, 19.14], [-7.84, 2.41, 19.12], [-2.9, -1.12, 20.07], [-5.63, 4.02, 20.02], [-5.01, 0.93, 20.51], [-8.56, 1.89, 20.44], [-5.6, 5.75, 20.61], [-7.1, 4.84, 20.56], [-8.57, 0.17, 20.99], [-5.05, 2.67, 20.88], [-0.07, 0.05, 21.96], [-7.59, 1.39, 21.86], [-8.54, 2.93, 21.81], [-4.69, -2.56, 22.48], [-5.97, 1.4, 21.87], [-7.72, 4.29, 21.89], [-4.94, 6.31, 21.94], [-5.22, 2.66, 22.62], [-8.59, 0.3, 22.8], [-8.6, 1.99, 23.24], [-5.13, 1.06, 23.41], [-12.95, -2.79, 6.66], [-11.55, -1.96, 6.65], [-11.55, -3.5, 7.18], [-12.94, -1.26, 7.19], [-2.15, 3.76, 7.96], [-10.45, -2.39, 7.97], [-11.4, -0.84, 7.95], [-1.74, 1.48, 7.71], [-2.98, 5.3, 7.99], [-0.73, 0.56, 8.07], [-2.77, 2.39, 8.06], [-12.98, -1.08, 8.9], [-11.49, -3.66, 8.91], [-10.87, -6.65, 9.32], [-3.51, 1.91, 9.33], [-11.48, -1.91, 9.39], [-12.99, -2.82, 9.41], [-3.52, 0.2, 9.87], [-10.88, -4.94, 9.88], [-10.09, 0.01, 10.77], [-2.5, 1.41, 10.77], [-3.47, 2.93, 10.76], [-3.87, 5.32, 10.81], [-0.86, 1.5, 10.78], [-2.79, 4.38, 10.77], [-10.81, -1.41, 10.76], [-10.88, -4.93, 11.67], [-3.51, 0.19, 11.68], [-12.98, -2.82, 12.13], [-11.48, -1.91, 12.14], [-3.51, 1.92, 12.19], [-10.87, -6.65, 12.2], [-11.49, -3.64, 12.65], [-12.99, -1.1, 12.66], [-2.11, 3.83, 13.56], [-10.49, -2.41, 13.56], [-11.45, -0.89, 13.56], [-1.78, 1.49, 13.56], [-2.96, 5.34, 13.56], [-0.69, 0.56, 13.56], [-2.85, 2.44, 13.56], [-12.99, -1.1, 14.46], [-11.49, -3.64, 14.47], [-10.87, -6.65, 14.92], [-3.51, 1.92, 14.94], [-11.48, -1.91, 14.99], [-12.98, -2.82, 15.0], [-3.51, 0.19, 15.45], [-10.88, -4.93, 15.46], [-10.08, -0.0, 16.36], [-2.51, 1.42, 16.36], [-3.47, 2.94, 16.36], [-3.89, 5.32, 16.36], [-0.86, 1.51, 16.36], [-2.8, 4.39, 16.36], [-10.82, -1.4, 16.36], [-10.88, -4.93, 17.26], [-3.51, 0.19, 17.27], [-12.98, -2.82, 17.72], [-11.48, -1.91, 17.73], [-3.51, 1.92, 17.78], [-10.87, -6.65, 17.8], [-11.49, -3.64, 18.25], [-12.99, -1.1, 18.25], [-2.11, 3.84, 19.17], [-10.48, -2.41, 19.18], [-11.45, -0.92, 19.18], [-1.75, 1.49, 19.1], [-2.96, 5.32, 19.18], [-0.68, 0.55, 19.15], [-2.83, 2.42, 19.15], [-12.99, -1.11, 20.07], [-11.49, -3.61, 20.07], [-10.9, -6.6, 20.51], [-3.53, 1.89, 20.48], [-11.48, -1.92, 20.67], [-12.98, -2.82, 20.66], [-3.5, 0.16, 21.08], [-10.86, -4.88, 21.02], [-10.1, -0.02, 21.9], [-2.55, 1.52, 21.92], [-3.6, 2.99, 21.84], [-3.92, 5.33, 22.27], [-0.89, 1.58, 21.91], [-2.91, 4.38, 21.92], [-10.75, -1.42, 22.02], [-10.82, -4.94, 22.77], [-3.5, 0.39, 22.87], [-3.64, 2.06, 23.27], [-10.91, -6.55, 23.33], [-7.91, -2.79, 6.66], [-6.5, -1.96, 6.65], [-6.5, -3.5, 7.18], [-7.9, -1.26, 7.19], [-8.02, -3.9, 7.96], [-5.41, -2.39, 7.97], [-6.35, -0.84, 7.95], [-11.82, 1.48, 7.71], [-8.85, -2.36, 7.99], [-10.82, 0.56, 8.07], [-8.64, -5.28, 8.06], [-7.94, -1.08, 8.9], [-6.45, -3.66, 8.91], [-10.04, 1.02, 9.32], [-9.38, -5.76, 9.33], [-6.44, -1.91, 9.39], [-7.95, -2.82, 9.41], [-13.6, 0.2, 9.87], [-10.05, 2.72, 9.88], [-5.05, 0.01, 10.77], [-12.58, 1.41, 10.77], [-9.34, -4.74, 10.76], [-9.74, -2.35, 10.81], [-10.94, 1.5, 10.78], [-8.66, -3.28, 10.77], [-5.77, -1.41, 10.76], [-10.05, 2.73, 11.67], [-13.59, 0.19, 11.68], [-7.94, -2.82, 12.13], [-6.44, -1.91, 12.14], [-9.38, -5.74, 12.19], [-10.04, 1.02, 12.2], [-6.45, -3.64, 12.65], [-7.95, -1.1, 12.66], [-7.98, -3.83, 13.56], [-5.44, -2.41, 13.56], [-6.41, -0.89, 13.56], [-11.86, 1.49, 13.56], [-8.83, -2.33, 13.56], [-10.78, 0.56, 13.56], [-8.72, -5.23, 13.56], [-7.95, -1.1, 14.46], [-6.45, -3.64, 14.47], [-10.04, 1.02, 14.92], [-9.38, -5.74, 14.94], [-6.44, -1.91, 14.99], [-7.94, -2.82, 15.0], [-13.59, 0.19, 15.45], [-10.05, 2.73, 15.46], [-5.04, -0.0, 16.36], [-12.59, 1.42, 16.36], [-9.34, -4.73, 16.36], [-9.76, -2.35, 16.36], [-10.94, 1.51, 16.36], [-8.67, -3.28, 16.36], [-5.78, -1.4, 16.36], [-10.05, 2.73, 17.26], [-13.59, 0.19, 17.27], [-7.94, -2.82, 17.72], [-6.44, -1.91, 17.73], [-9.38, -5.74, 17.78], [-10.04, 1.02, 17.8], [-6.45, -3.64, 18.25], [-7.95, -1.1, 18.25], [-7.99, -3.82, 19.15], [-5.43, -2.43, 19.15], [-6.4, -0.92, 19.14], [-11.86, 1.47, 19.1], [-8.84, -2.34, 19.16], [-10.78, 0.53, 19.12], [-8.71, -5.23, 19.15], [-7.92, -1.12, 20.05], [-6.46, -3.64, 20.01], [-10.07, 1.0, 20.46], [-9.38, -5.71, 20.52], [-6.39, -1.94, 20.56], [-7.92, -2.8, 20.61], [-13.62, 0.2, 21.04], [-10.06, 2.74, 20.91], [-5.06, -0.1, 22.05], [-12.6, 1.46, 21.9], [-9.26, -4.65, 21.96], [-9.66, -2.33, 22.35], [-10.97, 1.5, 21.85], [-8.55, -3.23, 21.99], [-5.65, -1.55, 21.89], [-10.12, 2.78, 22.64], [-13.65, 0.33, 22.79], [-9.34, -5.72, 23.34], [-10.12, 1.13, 23.25], [-6.47, 2.84, 34.13], [-5.84, 4.92, 34.31], [-3.41, -1.76, 33.32], [-8.96, 4.3, 32.29], [-5.4, 5.65, 32.22], [-6.4, 2.66, 30.3], [-5.94, 4.83, 30.27], [-3.44, -1.79, 29.29], [-4.79, -3.34, 28.33], [-5.31, 5.74, 28.27], [-6.27, 2.78, 26.58], [-6.32, 4.87, 26.56], [-3.56, -1.65, 25.47], [-4.87, -2.91, 24.36], [-7.71, 2.93, 24.69], [-5.62, -2.63, 34.13], [-4.99, -0.55, 34.31], [-6.78, 0.44, 33.32], [-8.12, -1.18, 32.29], [-4.56, 0.17, 32.22], [-5.55, -2.82, 30.3], [-5.1, -0.64, 30.27], [-6.81, 0.4, 29.29], [-8.1, -1.16, 28.31], [-4.49, 0.2, 28.33], [-5.65, -2.62, 26.38], [-5.13, -0.45, 26.35], [-6.46, 0.69, 25.06], [-7.73, -0.87, 24.04], [-6.82, -2.78, 23.12], [-8.99, -0.44, 34.13], [-8.36, 1.64, 34.31], [-10.14, 2.63, 33.32], [-11.48, 1.01, 32.29], [-7.92, 2.36, 32.22], [-8.91, -0.63, 30.3], [-8.46, 1.55, 30.27], [-10.17, 2.59, 29.29], [-11.52, 0.96, 28.33], [-7.9, 2.4, 28.33], [-8.61, -0.56, 26.16], [-8.17, 1.61, 26.31], [-10.39, 3.05, 24.64], [-11.03, 0.53, 24.76], [-10.93, -1.7, 24.05], [-12.35, 1.75, 34.13], [-7.51, -3.84, 34.31], [-9.29, -2.85, 33.32], [-10.63, -4.46, 32.29], [-7.07, -3.11, 32.22], [-12.28, 1.56, 30.3], [-7.61, -3.93, 30.27], [-9.32, -2.88, 29.29], [-10.64, -4.49, 28.32], [-7.04, -3.08, 28.32], [-10.34, 1.49, 26.6], [-7.45, -3.91, 26.32], [-8.7, -2.79, 24.93], [-11.54, -3.81, 24.05], [-8.45, -5.48, 25.16], [-11.5, -3.73, 34.13], [-10.87, -1.65, 34.31], [-12.66, -0.66, 33.32], [-3.08, 5.39, 32.29], [-10.44, -0.92, 32.22], [-11.43, -3.91, 30.3], [-10.98, -1.74, 30.27], [-12.69, -0.69, 29.29], [-3.01, 5.39, 28.37], [-10.33, -0.9, 28.16], [-10.71, -4.24, 26.11], [-10.37, -2.06, 26.18], [-13.03, -0.21, 24.59], [-3.39, 5.85, 24.79], [-2.77, 3.77, 24.04], [-3.95, 6.13, 34.13], [-14.24, 0.54, 34.31], [-0.9, 1.53, 33.32], [-2.24, -0.08, 32.29], [-9.59, -6.4, 32.22], [-3.88, 5.94, 30.3], [-14.34, 0.45, 30.27], [-0.93, 1.5, 29.29], [-2.24, -0.03, 28.29], [-9.59, -6.42, 28.21], [-14.28, -0.89, 26.78], [-10.19, -6.51, 26.06], [-1.17, 1.48, 24.95], [-2.39, -0.26, 24.3], [-5.34, 5.65, 23.83], [-3.11, 0.65, 34.13], [-2.48, 2.73, 34.31], [-4.26, 3.72, 33.32], [-5.6, 2.11, 32.29], [-2.04, 3.46, 32.22], [-3.03, 0.47, 30.3], [-2.58, 2.64, 30.27], [-4.29, 3.69, 29.29], [-5.55, 2.07, 28.45], [-1.97, 3.47, 28.21], [-3.16, 0.58, 26.3], [-2.79, 2.71, 26.19], [-4.31, 4.42, 26.1], [-6.46, 3.95, 23.21], [-4.6, 2.27, 24.98]], "relaxed_positions_A": [[-7.08, 4.87, 6.66], [-5.67, 5.7, 6.65], [-5.67, 4.17, 7.18], [-2.86, -1.26, 7.19], [-7.19, 3.76, 7.96], [-4.58, 5.27, 7.97], [-1.31, -0.84, 7.95], [-6.78, 1.48, 7.71], [-3.81, -2.36, 7.99], [-5.77, 0.56, 8.07], [-7.81, 2.39, 8.06], [-2.9, -1.08, 8.9], [-5.62, 4.01, 8.91], [-5.0, 1.02, 9.32], [-8.55, 1.91, 9.33], [-5.61, 5.76, 9.39], [-7.12, 4.85, 9.41], [-8.56, 0.2, 9.87], [-5.0, 2.72, 9.88], [-10.92, -7.66, 10.77], [-7.54, 1.41, 10.77], [-8.51, 2.93, 10.76], [-4.7, -2.35, 10.81], [-5.9, 1.5, 10.78], [-7.83, 4.38, 10.77], [-4.94, 6.26, 10.76], [-5.01, 2.73, 11.67], [-8.55, 0.19, 11.68], [-7.11, 4.85, 12.13], [-5.61, 5.76, 12.14], [-8.55, 1.92, 12.19], [-5.0, 1.02, 12.2], [-5.62, 4.02, 12.65], [-2.91, -1.1, 12.66], [-7.15, 3.83, 13.56], [-4.61, 5.25, 13.56], [-1.37, -0.89, 13.56], [-6.82, 1.49, 13.56], [-3.79, -2.33, 13.56], [-5.73, 0.56, 13.56], [-7.89, 2.44, 13.56], [-2.91, -1.1, 14.46], [-5.62, 4.02, 14.47], [-5.0, 1.02, 14.92], [-8.55, 1.92, 14.94], [-5.61, 5.76, 14.99], [-7.11, 4.85, 15.0], [-8.55, 0.19, 15.45], [-5.01, 2.73, 15.46], [-4.21, 7.66, 16.36], [-7.55, 1.42, 16.36], [-8.51, 2.94, 16.36], [-4.72, -2.35, 16.36], [-5.9, 1.51, 16.36], [-7.84, 4.39, 16.36], [-4.95, 6.27, 16.36], [-5.01, 2.73, 17.26], [-8.55, 0.19, 17.27], [-7.11, 4.85, 17.72], [-5.61, 5.76, 17.73], [-8.55, 1.92, 17.78], [-5.0, 1.02, 17.8], [-5.62, 4.02, 18.25], [-2.91, -1.1, 18.25], [-7.15, 3.84, 19.14], [-4.61, 5.25, 19.17], [-1.37, -0.89, 19.17], [-6.81, 1.47, 19.13], [-3.8, -2.33, 19.16], [-5.73, 0.52, 19.14], [-7.87, 2.43, 19.13], [-2.9, -1.11, 20.08], [-5.63, 4.02, 20.02], [-5.02, 0.94, 20.5], [-8.57, 1.91, 20.46], [-5.62, 5.75, 20.61], [-7.11, 4.84, 20.58], [-8.57, 0.17, 20.99], [-5.05, 2.68, 20.89], [-0.04, 0.01, 21.98], [-7.58, 1.4, 21.85], [-8.54, 2.93, 21.84], [-4.7, -2.52, 22.57], [-5.96, 1.41, 21.86], [-7.75, 4.32, 21.94], [-4.93, 6.29, 21.93], [-5.22, 2.67, 22.59], [-8.56, 0.29, 22.79], [-8.57, 1.97, 23.27], [-5.12, 1.1, 23.44], [-12.95, -2.79, 6.66], [-11.55, -1.96, 6.65], [-11.55, -3.5, 7.18], [-12.94, -1.26, 7.19], [-2.15, 3.76, 7.96], [-10.45, -2.39, 7.97], [-11.4, -0.84, 7.95], [-1.74, 1.48, 7.71], [-2.98, 5.3, 7.99], [-0.73, 0.56, 8.07], [-2.77, 2.39, 8.06], [-12.98, -1.08, 8.9], [-11.49, -3.66, 8.91], [-10.87, -6.65, 9.32], [-3.51, 1.91, 9.33], [-11.48, -1.91, 9.39], [-12.99, -2.82, 9.41], [-3.52, 0.2, 9.87], [-10.88, -4.94, 9.88], [-10.09, 0.01, 10.77], [-2.5, 1.41, 10.77], [-3.47, 2.93, 10.76], [-3.87, 5.32, 10.81], [-0.86, 1.5, 10.78], [-2.79, 4.38, 10.77], [-10.81, -1.41, 10.76], [-10.88, -4.93, 11.67], [-3.51, 0.19, 11.68], [-12.98, -2.82, 12.13], [-11.48, -1.91, 12.14], [-3.51, 1.92, 12.19], [-10.87, -6.65, 12.2], [-11.49, -3.64, 12.65], [-12.99, -1.1, 12.66], [-2.11, 3.83, 13.56], [-10.49, -2.41, 13.56], [-11.45, -0.89, 13.56], [-1.78, 1.49, 13.56], [-2.96, 5.34, 13.56], [-0.69, 0.56, 13.56], [-2.85, 2.44, 13.56], [-12.99, -1.1, 14.46], [-11.49, -3.64, 14.47], [-10.87, -6.65, 14.92], [-3.51, 1.92, 14.94], [-11.48, -1.91, 14.99], [-12.98, -2.82, 15.0], [-3.51, 0.19, 15.45], [-10.88, -4.93, 15.46], [-10.08, -0.0, 16.36], [-2.51, 1.42, 16.36], [-3.47, 2.94, 16.36], [-3.89, 5.32, 16.36], [-0.86, 1.51, 16.36], [-2.8, 4.39, 16.36], [-10.82, -1.4, 16.36], [-10.88, -4.93, 17.26], [-3.51, 0.19, 17.27], [-12.98, -2.82, 17.72], [-11.48, -1.91, 17.73], [-3.51, 1.92, 17.78], [-10.87, -6.65, 17.8], [-11.49, -3.64, 18.25], [-12.99, -1.1, 18.25], [-2.1, 3.84, 19.16], [-10.48, -2.41, 19.19], [-11.46, -0.9, 19.17], [-1.77, 1.49, 19.14], [-2.96, 5.34, 19.17], [-0.68, 0.56, 19.17], [-2.84, 2.43, 19.15], [-12.98, -1.1, 20.07], [-11.48, -3.62, 20.08], [-10.89, -6.62, 20.53], [-3.53, 1.89, 20.49], [-11.47, -1.91, 20.66], [-12.97, -2.81, 20.61], [-3.52, 0.16, 21.09], [-10.86, -4.89, 21.06], [-10.08, -0.04, 21.91], [-2.55, 1.51, 21.93], [-3.59, 2.99, 21.83], [-3.91, 5.32, 22.3], [-0.88, 1.56, 21.94], [-2.93, 4.39, 21.82], [-10.75, -1.44, 22.02], [-10.85, -4.97, 22.85], [-3.51, 0.4, 22.91], [-3.67, 2.1, 23.31], [-10.93, -6.6, 23.39], [-7.91, -2.79, 6.66], [-6.5, -1.96, 6.65], [-6.5, -3.5, 7.18], [-7.9, -1.26, 7.19], [-8.02, -3.9, 7.96], [-5.41, -2.39, 7.97], [-6.35, -0.84, 7.95], [-11.82, 1.48, 7.71], [-8.85, -2.36, 7.99], [-10.82, 0.56, 8.07], [-8.64, -5.28, 8.06], [-7.94, -1.08, 8.9], [-6.45, -3.66, 8.91], [-10.04, 1.02, 9.32], [-9.38, -5.76, 9.33], [-6.44, -1.91, 9.39], [-7.95, -2.82, 9.41], [-13.6, 0.2, 9.87], [-10.05, 2.72, 9.88], [-5.05, 0.01, 10.77], [-12.58, 1.41, 10.77], [-9.34, -4.74, 10.76], [-9.74, -2.35, 10.81], [-10.94, 1.5, 10.78], [-8.66, -3.28, 10.77], [-5.77, -1.41, 10.76], [-10.05, 2.73, 11.67], [-13.59, 0.19, 11.68], [-7.94, -2.82, 12.13], [-6.44, -1.91, 12.14], [-9.38, -5.74, 12.19], [-10.04, 1.02, 12.2], [-6.45, -3.64, 12.65], [-7.95, -1.1, 12.66], [-7.98, -3.83, 13.56], [-5.44, -2.41, 13.56], [-6.41, -0.89, 13.56], [-11.86, 1.49, 13.56], [-8.83, -2.33, 13.56], [-10.78, 0.56, 13.56], [-8.72, -5.23, 13.56], [-7.95, -1.1, 14.46], [-6.45, -3.64, 14.47], [-10.04, 1.02, 14.92], [-9.38, -5.74, 14.94], [-6.44, -1.91, 14.99], [-7.94, -2.82, 15.0], [-13.59, 0.19, 15.45], [-10.05, 2.73, 15.46], [-5.04, -0.0, 16.36], [-12.59, 1.42, 16.36], [-9.34, -4.73, 16.36], [-9.76, -2.35, 16.36], [-10.94, 1.51, 16.36], [-8.67, -3.28, 16.36], [-5.78, -1.4, 16.36], [-10.05, 2.73, 17.26], [-13.59, 0.19, 17.27], [-7.94, -2.82, 17.72], [-6.44, -1.91, 17.73], [-9.38, -5.74, 17.78], [-10.04, 1.02, 17.8], [-6.45, -3.64, 18.25], [-7.95, -1.1, 18.25], [-7.99, -3.82, 19.16], [-5.44, -2.42, 19.15], [-6.41, -0.92, 19.15], [-11.88, 1.49, 19.13], [-8.83, -2.32, 19.17], [-10.8, 0.55, 19.13], [-8.72, -5.22, 19.16], [-7.92, -1.12, 20.06], [-6.45, -3.64, 20.02], [-10.07, 1.0, 20.47], [-9.38, -5.71, 20.54], [-6.38, -1.94, 20.58], [-7.92, -2.81, 20.63], [-13.61, 0.19, 21.06], [-10.06, 2.74, 20.95], [-5.07, -0.09, 22.06], [-12.6, 1.45, 21.93], [-9.29, -4.65, 22.01], [-9.67, -2.32, 22.46], [-10.96, 1.5, 21.88], [-8.57, -3.23, 22.03], [-5.66, -1.55, 21.94], [-10.12, 2.78, 22.7], [-13.64, 0.31, 22.82], [-9.33, -5.75, 23.4], [-10.08, 1.1, 23.28], [-6.52, 2.81, 34.18], [-5.89, 4.89, 34.36], [-3.46, -1.79, 33.37], [-9.01, 4.27, 32.34], [-5.45, 5.62, 32.27], [-6.44, 2.63, 30.35], [-5.99, 4.8, 30.32], [-3.49, -1.82, 29.34], [-4.82, -3.38, 28.37], [-5.33, 5.68, 28.3], [-6.24, 2.74, 26.6], [-6.25, 4.81, 26.52], [-3.58, -1.65, 25.57], [-4.84, -2.94, 24.46], [-7.67, 2.89, 24.71], [-5.67, -2.66, 34.18], [-5.04, -0.58, 34.36], [-6.82, 0.4, 33.37], [-8.16, -1.21, 32.34], [-4.6, 0.14, 32.27], [-5.6, -2.85, 30.35], [-5.14, -0.67, 30.32], [-6.86, 0.37, 29.34], [-8.15, -1.18, 28.32], [-4.54, 0.15, 28.39], [-5.69, -2.61, 26.43], [-5.17, -0.46, 26.41], [-6.39, 0.75, 25.05], [-7.68, -0.87, 24.04], [-6.83, -2.83, 23.16], [-9.03, -0.47, 34.18], [-8.4, 1.61, 34.36], [-10.19, 2.59, 33.37], [-11.53, 0.98, 32.34], [-7.97, 2.33, 32.27], [-8.96, -0.66, 30.35], [-8.51, 1.52, 30.32], [-10.22, 2.56, 29.34], [-11.58, 0.94, 28.37], [-7.94, 2.35, 28.35], [-8.77, -0.51, 26.06], [-8.16, 1.6, 26.31], [-10.36, 3.05, 24.76], [-10.9, 0.44, 24.81], [-11.05, -1.75, 24.04], [-12.4, 1.72, 34.18], [-7.56, -3.87, 34.36], [-9.34, -2.88, 33.37], [-10.68, -4.5, 32.34], [-7.12, -3.14, 32.27], [-12.32, 1.53, 30.35], [-7.66, -3.96, 30.32], [-9.37, -2.92, 29.34], [-10.7, -4.51, 28.39], [-7.11, -3.13, 28.32], [-10.3, 1.4, 26.7], [-7.56, -3.79, 26.23], [-8.81, -2.67, 24.85], [-11.75, -3.81, 24.02], [-8.36, -5.51, 25.19], [-11.55, -3.76, 34.18], [-10.92, -1.68, 34.36], [-12.7, -0.69, 33.37], [-3.13, 5.36, 32.34], [-10.48, -0.95, 32.27], [-11.48, -3.94, 30.35], [-11.02, -1.77, 30.32], [-12.74, -0.73, 29.34], [-3.07, 5.37, 28.41], [-10.37, -0.95, 28.15], [-11.47, -4.22, 26.19], [-10.51, -2.22, 26.2], [-12.96, -0.15, 24.64], [-3.33, 5.94, 24.9], [-2.97, 4.08, 23.8], [-4.0, 6.1, 34.18], [-14.28, 0.51, 34.36], [-0.94, 1.5, 33.37], [-2.28, -0.11, 32.34], [-9.64, -6.43, 32.27], [-3.93, 5.91, 30.35], [-14.39, 0.42, 30.32], [-0.98, 1.46, 29.34], [-2.25, -0.11, 28.36], [-9.64, -6.44, 28.29], [-14.27, -0.81, 26.87], [-10.08, -6.42, 26.13], [-1.06, 1.1, 25.12], [-2.38, -0.38, 24.29], [-5.21, 5.55, 23.88], [-3.15, 0.62, 34.18], [-2.52, 2.7, 34.36], [-4.31, 3.69, 33.37], [-5.65, 2.08, 32.34], [-2.09, 3.43, 32.27], [-3.08, 0.44, 30.35], [-2.63, 2.61, 30.32], [-4.34, 3.66, 29.34], [-5.58, 2.03, 28.49], [-2.03, 3.45, 28.3], [-3.15, 0.51, 26.43], [-2.6, 2.58, 26.4], [-4.2, 4.45, 26.17], [-6.46, 3.93, 23.25], [-4.32, 2.24, 25.15]], "largest_force_eV_per_A": 0.07}, "notes_on_the_results": {"warnings": ["Alone, the slab of B₄C has states deep in its gap, as a face that isn't fully reconstructed does. Its bare levels, the dipole and the work may therefore be far from a real surface's, and so may the line-up where the crystals hardly bond.", "The joined cell has rearranged, moving an atom of S in Ni₃S₂ by 2.3 Å, and another search could end elsewhere.", "The crystals have begun to react or mix, and the values include that. These atoms have lost at least half of their shortest bonds to their own crystal, and are bonded to the other: 1 S of Ni₃S₂ (from Ni to C).", "Alone, the slab of B₄C has rearranged, moving an atom of B by 1.9 Å. Its bare levels are that slab's, and the work is measured against it.", "The method joins the film to the table's slab again only where under 0.5 J/m² of work is left, so this joined cell is the search's own, and may not be the lowest. A lower one would have a higher work, and could have another line-up and dipole.", "The comparison with measurements had each search's own bare slabs and joined cell, so it doesn't test a work that is found this way."]}, "run_times": ["structure search with the learned potential PET-MAD and D3 (375 atoms): 1,821 s on 16 vCPUs (AMD EPYC).", "r²SCAN+rVV10 potentials and edges of a bulk crystal in our DFT code (15 atoms): 5 s on 16 vCPUs (AMD EPYC).", "HSE06 band edges of a bulk crystal in our DFT code (15 atoms): 6 s on 16 vCPUs (AMD EPYC).", "r²SCAN+rVV10 relaxation of a slab in our DFT code, 5 runs (105 to 375 atoms): 65 to 1,823 s each on 16 vCPUs (AMD EPYC).", "r²SCAN+rVV10 single point of a slab in our DFT code, 2 runs (375 atoms): 309 to 373 s each on 60 vCPUs (Intel Xeon).", "r²SCAN+rVV10 single point of a slab in our DFT code, 3 runs (105 to 270 atoms): 163 to 715 s each on 16 vCPUs (AMD EPYC, Intel Xeon).", "r²SCAN+rVV10 single point of the table's slab in our DFT code (270 atoms): 160 s on 16 vCPUs (AMD EPYC).", "HSE06 band edges of B₄C, at listed points and over the zone, in our DFT code (15 atoms): 14 s on 16 vCPUs (AMD EPYC)."]}